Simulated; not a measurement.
{"material": "Pm-3m K₃AuO(110) on R-3m RbLaS₂(10-14)", "family": "junctions of semiconductors and insulators", "design": {"substrate": "RbLaS2", "film": "K3AuO", "fit": 1}, "method": "One abrupt interface between two stoichiometric slabs in vacuum, at 0 K, with the film strained to the substrate. Indices are on the axes of each space group's standard setting. Each crystal was relaxed beforehand in r²SCAN+rVV10 in VASP. The learned potential PET-MAD ranked its faces and endings, and with D3 chose the arrangement, and but for magnetic metals and some other magnets set the film's thinning and inner displacements and each slab's far face, which DFT holds as they are. r²SCAN+rVV10 in our DFT code (PAW, 480 eV, dipole correction) relaxed up to 6 Å on each side of the interface, and the same atoms of each slab alone, for up to three pairs of endings. The values are those of the pair with the highest work of separation less the cost of its two cuts, which is the potential's less what the bare slabs gain in DFT. Band edges are those of the unstrained bulk crystals in HSE06, plus any spin–orbit shift from r²SCAN in VASP, lined up by the atoms' potentials in each slab's middle, and followed to the interface along any field there.", "check_against_measurements": {"summary": "The valence offsets were compared with published measurements on 103 pairs, whatever face was measured, and the conduction offsets on 40, many of them derived from measured gaps. They were 0.91 and 0.93 eV off (root mean square). Half of the valence offsets were within 0.38 eV, but 19 missed by over 1 eV, and the worst by 3.9 eV. Sorted afterwards, those with a face that is said to be made neutral by a partly filled plane, or with a warning of a field, did no better than predicting no change, and those with a gap of over 6 eV were about 1.2 eV off. The work and the dipole are unchecked. About a fifth of the library was added after this comparison: most of its magnets, ordered alloys and semimetals, every crystal of over 24 atoms, and those with Pr, Nd or a noble gas.", "properties": {"valence offset": {"bar": "missed, with a mean error in a change of 0.92 eV, against a bar of 0.35 and 1.76 for predicting no change", "least_change_taken_as_resolved": "0.95 eV"}, "conduction offset": {"bar": "missed, with a mean error in a change of 0.70 eV, against a bar of 0.35 and 1.42 for predicting no change", "least_change_taken_as_resolved": "0.95 eV"}}}, "known_limit": "Our DFT code often warns that a k-mesh, which is shifted off Γ, lacks the crystal's symmetry. For 107 bulk crystals with that warning, the HSE06 gaps were within 0.1 eV of VASP's. Its effect on the slabs is untested.", "warnings": ["Nothing tests how far the two crystals would react in time, or whether this interface could be grown. Other faces, endings or oxygen contents can give very different values."], "caution": "Some of these results are doubtful; see the notes after them.", "substrate": {"formula": "RbLaS2", "space_group": "R-3m", "lattice_lengths_A": [4.295, 4.295, 22.82], "face": "(10-14)", "cells_in_the_ending": 1, "outer_planes_before_relaxing": "RbLaS, S at 0.4 Å", "on_the_relaxed_bare_face": "each element's outermost atom lies at a depth of 0.0 Å for Rb, 0.0 Å for S and 0.3 Å for La", "hse06_gap_eV": 3.43, "r2scan_rvv10_gap_without_spin_orbit_coupling_eV": 2.92, "spin_orbit_coupling_included": true, "bare_ionisation_energy_eV": 5.3, "bare_electron_affinity_eV": 1.87}, "film": {"formula": "K3AuO", "space_group": "Pm-3m", "lattice_lengths_A": [5.185, 5.185, 5.185], "face": "(110)", "cells_in_the_ending": 1, "outer_planes_before_relaxing": "K, KAuO at 1.8 Å (the cut goes through a plane of K₂, and leaves it partly filled, with K)", "on_the_relaxed_bare_face": "each element's outermost atom lies at a depth of 0.0 Å for K, 1.4 Å for O and 1.6 Å for Au", "note": "The lattice lengths are the unstrained crystal's, and the bare levels the strained film's.", "hse06_gap_eV": 1.41, "r2scan_rvv10_gap_without_spin_orbit_coupling_eV": 0.65, "spin_orbit_coupling_included": true, "bare_ionisation_energy_eV": 2.42, "bare_electron_affinity_eV": 1.01}, "fit": "3 cells of K₃AuO(110) on 3 of RbLaS₂(10-14), with [1-11] along [20-2-1], in 117.0 Å² and 162 atoms; the film is strained by +1.5% and +1.1% in the plane and −0.9% along its normal", "values": {"valence_offset_eV": -0.48, "conduction_offset_eV": -2.5, "work_of_separation_J_per_m2": 0.72, "shortest_distance_across_A": 2.15, "interface_dipole_eV": -3.36, "alignment": "staggered (type II), with the lower conduction edge in K₃AuO and the higher valence edge in RbLaS₂"}, "standard_errors": {}, "definitions": {"valence_offset_eV": "The film's valence edge less the substrate's.", "conduction_offset_eV": "The film's conduction edge less the substrate's.", "work_of_separation_J_per_m2": "The energy to part the interface into two relaxed slabs, with the film still strained.", "shortest_distance_across_A": "The shortest distance between an atom of the substrate and one of the film.", "interface_dipole_eV": "How far joining raises the film's levels against the substrate's, from where a common vacuum level puts them."}, "search": ["the learned potential PET-MAD, with D3's dispersion, relaxed 32 placings, and has a work of separation of 0.81 J/m² for this one", "RbLaS₂ ends, before relaxing and in one cell of its face, in RbLaS, S at 0.4 Å", "K₃AuO ends, before relaxing and in one cell of its face, in K, KAuO at 1.8 Å (the cut goes through a plane of K₂, and leaves it partly filled, with K)"], "other_endings": [], "bonding": "shortest distance across 2.15 Å (O–La, the film's atom first); contacts within 1.17 times their covalent radii and 0.7 Å of both atoms' shortest: O–La 1.7 per nm² at 2.15–2.23 Å, K–S 5.1 per nm² at 2.86–3.06 Å, Au–La 0.9 per nm² at 3.84 Å, Au–Rb 0.9 per nm² at 4.07 Å", "structure": {"cell_A": [[0.0, 9.081, 0.0], [-12.886, 0.0, 0.0], [0.0, 0.0, 51.84]], "symbols": "S Rb La S S Rb La S S Rb La S S Rb La S S Rb La S S Rb La S S Rb La S S Rb La S S Rb La S S Rb La S S Rb La S S Rb La S S Rb La S S Rb La S S Rb La S S Rb La S S Rb La S S Rb La S K K Au O K K K Au O K K K Au O K K K Au O K K K Au O K K K Au O K K K Au O K K K Au O K K K Au O K K K Au O K K K Au O K K K Au O K K K Au O K K K Au O K K K Au O K K K Au O K K K Au O K K K Au O K", "substrate_atoms": 72, "positions_from_the_learned_potential_A": [[-8.59, 1.54, 6.56], [-6.44, 7.98, 6.58], [-6.44, 3.35, 6.86], [-4.29, 5.35, 6.91], [-6.44, 3.54, 9.65], [-4.29, 0.94, 9.81], [-4.3, 5.53, 9.78], [-6.45, 7.47, 9.98], [-8.59, 5.57, 12.7], [-6.44, 2.99, 12.9], [-6.44, 7.53, 12.9], [-4.3, 0.4, 13.11], [-6.44, 7.6, 15.82], [-4.3, 5.02, 16.02], [-4.3, 0.48, 16.02], [-6.44, 2.43, 16.22], [-8.59, 0.56, 18.88], [-6.38, 7.05, 19.19], [-6.38, 2.54, 19.12], [-4.31, 4.47, 19.3], [-6.49, 2.62, 21.95], [-8.61, 9.08, 22.07], [-8.61, 4.67, 22.08], [-6.57, 6.55, 22.63], [-4.29, 1.54, 6.56], [-2.14, 7.98, 6.58], [-2.15, 3.35, 6.86], [-12.88, 5.35, 6.91], [-2.15, 3.54, 9.65], [-12.89, 0.94, 9.81], [-0.0, 5.53, 9.78], [-2.15, 7.47, 9.98], [-4.3, 5.57, 12.7], [-2.15, 2.99, 12.9], [-2.15, 7.53, 12.9], [-0.0, 0.4, 13.11], [-2.15, 7.6, 15.82], [-0.0, 5.02, 16.02], [-0.0, 0.48, 16.02], [-2.15, 2.43, 16.22], [-4.29, 0.54, 18.91], [-2.12, 6.98, 19.21], [-2.15, 2.58, 19.16], [-12.86, 4.41, 19.32], [-2.16, 2.51, 21.99], [-4.28, 9.06, 22.24], [-4.3, 4.62, 22.6], [-2.12, 6.52, 22.47], [-12.88, 1.54, 6.56], [-10.73, 7.98, 6.58], [-10.74, 3.35, 6.86], [-8.59, 5.35, 6.91], [-10.74, 3.54, 9.65], [-8.59, 0.94, 9.81], [-8.59, 5.53, 9.78], [-10.74, 7.47, 9.98], [-12.89, 5.57, 12.7], [-10.74, 2.99, 12.9], [-10.74, 7.53, 12.9], [-8.59, 0.4, 13.11], [-10.74, 7.6, 15.82], [-8.59, 5.02, 16.02], [-8.59, 0.48, 16.02], [-10.74, 2.43, 16.22], [-12.88, 0.54, 18.9], [-10.8, 7.01, 19.06], [-10.78, 2.51, 19.16], [-8.59, 4.49, 19.28], [-10.62, 2.55, 22.11], [-0.05, 9.02, 22.16], [-12.88, 4.48, 22.59], [-10.74, 6.46, 22.23], [-1.05, 2.12, 45.28], [-0.29, 7.73, 43.89], [-10.99, 1.75, 43.69], [-2.19, 0.5, 43.88], [-12.0, 4.84, 42.27], [-1.27, 1.8, 41.85], [-10.82, 1.95, 40.25], [-0.08, 8.01, 40.25], [-0.08, 3.46, 40.25], [-1.16, 1.95, 38.44], [-11.9, 4.98, 38.44], [-0.08, 8.01, 36.62], [-10.82, 1.95, 36.62], [-2.23, 0.44, 36.62], [-11.9, 4.98, 34.8], [-1.16, 1.95, 34.8], [-10.82, 1.95, 32.98], [-0.08, 8.01, 32.98], [-0.08, 3.46, 32.98], [-1.16, 1.95, 31.17], [-11.9, 4.98, 31.17], [-0.1, 7.94, 29.48], [-10.9, 2.08, 29.4], [-2.22, 0.44, 29.37], [-11.84, 5.1, 27.24], [-1.07, 2.02, 27.86], [-10.9, 2.15, 25.15], [-0.26, 8.55, 26.1], [-0.1, 4.07, 24.72], [-10.32, 7.54, 24.87], [-5.35, 5.14, 45.28], [-4.58, 1.67, 43.89], [-2.4, 4.77, 43.69], [-6.49, 3.53, 43.88], [-3.41, 7.87, 42.27], [-5.56, 4.83, 41.85], [-2.23, 4.98, 40.25], [-4.38, 1.95, 40.25], [-4.38, 6.49, 40.25], [-5.45, 4.98, 38.44], [-3.31, 8.01, 38.44], [-4.38, 1.95, 36.62], [-2.23, 4.98, 36.62], [-6.53, 3.46, 36.62], [-3.31, 8.01, 34.8], [-5.45, 4.98, 34.8], [-2.23, 4.98, 32.98], [-4.38, 1.95, 32.98], [-4.38, 6.49, 32.98], [-5.45, 4.98, 31.17], [-3.31, 8.01, 31.17], [-4.45, 1.88, 29.49], [-2.19, 4.97, 29.11], [-6.5, 3.45, 29.23], [-3.23, 7.94, 27.8], [-5.34, 4.37, 27.02], [-2.24, 2.44, 24.88], [-4.77, 1.01, 26.28], [-4.05, 4.33, 24.67], [-2.02, 5.79, 25.36], [-9.64, 8.17, 45.28], [-8.88, 4.7, 43.89], [-6.69, 7.8, 43.69], [-10.78, 6.55, 43.88], [-7.71, 1.81, 42.27], [-9.86, 7.85, 41.85], [-6.53, 8.01, 40.25], [-8.67, 4.98, 40.25], [-8.67, 0.44, 40.25], [-9.75, 8.01, 38.44], [-7.6, 1.95, 38.44], [-8.67, 4.98, 36.62], [-6.53, 8.01, 36.62], [-10.82, 6.49, 36.62], [-7.6, 1.95, 34.8], [-9.75, 8.01, 34.8], [-6.53, 8.01, 32.98], [-8.67, 4.98, 32.98], [-8.67, 0.44, 32.98], [-9.75, 8.01, 31.17], [-7.6, 1.95, 31.17], [-8.58, 5.07, 29.24], [-6.54, 7.99, 29.31], [-10.85, 6.48, 29.21], [-7.83, 1.81, 27.76], [-9.89, 8.41, 27.85], [-6.91, 7.66, 25.53], [-8.71, 4.76, 25.74], [-8.84, 0.35, 25.68], [-7.26, 2.07, 24.68]], "relaxed_positions_A": [[-8.59, 1.54, 6.56], [-6.44, 7.98, 6.58], [-6.44, 3.35, 6.86], [-4.29, 5.35, 6.91], [-6.44, 3.54, 9.65], [-4.29, 0.94, 9.81], [-4.3, 5.53, 9.78], [-6.45, 7.47, 9.98], [-8.59, 5.57, 12.7], [-6.44, 2.99, 12.9], [-6.44, 7.53, 12.9], [-4.3, 0.4, 13.11], [-6.44, 7.6, 15.82], [-4.3, 5.02, 16.02], [-4.3, 0.48, 16.02], [-6.44, 2.43, 16.22], [-8.58, 0.57, 18.89], [-6.38, 7.06, 19.15], [-6.37, 2.54, 19.1], [-4.3, 4.49, 19.37], [-6.49, 2.61, 21.98], [-8.59, 9.04, 21.98], [-8.6, 4.65, 22.01], [-6.59, 6.54, 22.75], [-4.29, 1.54, 6.56], [-2.14, 7.98, 6.58], [-2.15, 3.35, 6.86], [-12.88, 5.35, 6.91], [-2.15, 3.54, 9.65], [-12.89, 0.94, 9.81], [-0.0, 5.53, 9.78], [-2.15, 7.47, 9.98], [-4.3, 5.57, 12.7], [-2.15, 2.99, 12.9], [-2.15, 7.53, 12.9], [0.0, 0.4, 13.11], [-2.15, 7.6, 15.82], [0.0, 5.02, 16.02], [0.0, 0.48, 16.02], [-2.15, 2.43, 16.22], [-4.29, 0.55, 18.94], [-2.12, 7.0, 19.22], [-2.15, 2.58, 19.16], [-12.85, 4.42, 19.41], [-2.15, 2.5, 22.03], [-4.3, 9.05, 22.19], [-4.31, 4.58, 22.64], [-2.11, 6.53, 22.58], [-12.88, 1.54, 6.56], [-10.73, 7.98, 6.58], [-10.74, 3.35, 6.86], [-8.59, 5.35, 6.91], [-10.74, 3.54, 9.65], [-8.59, 0.94, 9.81], [-8.59, 5.53, 9.78], [-10.74, 7.47, 9.98], [-12.89, 5.57, 12.7], [-10.74, 2.99, 12.9], [-10.74, 7.53, 12.9], [-8.59, 0.4, 13.11], [-10.74, 7.6, 15.82], [-8.59, 5.02, 16.02], [-8.59, 0.48, 16.02], [-10.74, 2.43, 16.22], [-12.88, 0.56, 18.93], [-10.81, 7.02, 19.04], [-10.78, 2.51, 19.13], [-8.58, 4.5, 19.26], [-10.58, 2.53, 22.17], [-0.04, 9.01, 22.12], [-12.87, 4.46, 22.63], [-10.74, 6.45, 22.24], [-1.07, 2.12, 45.3], [-0.3, 7.72, 43.91], [-11.0, 1.74, 43.7], [-2.21, 0.5, 43.9], [-12.02, 4.84, 42.29], [-1.29, 1.8, 41.87], [-10.84, 1.95, 40.27], [-0.1, 8.0, 40.27], [-0.1, 3.46, 40.27], [-1.18, 1.95, 38.46], [-11.91, 4.98, 38.46], [-0.1, 8.0, 36.64], [-10.84, 1.95, 36.64], [-2.25, 0.44, 36.64], [-11.91, 4.98, 34.82], [-1.18, 1.95, 34.82], [-10.84, 1.95, 33.0], [-0.1, 8.0, 33.0], [-0.1, 3.46, 33.0], [-1.18, 1.95, 31.18], [-11.91, 4.98, 31.18], [-0.12, 7.93, 29.47], [-10.93, 2.05, 29.5], [-2.22, 0.44, 29.39], [-11.81, 5.14, 27.16], [-1.08, 2.03, 27.85], [-10.93, 2.15, 25.17], [-0.2, 8.51, 26.15], [-0.08, 4.01, 24.82], [-10.26, 7.56, 24.83], [-5.37, 5.14, 45.3], [-4.6, 1.67, 43.91], [-2.41, 4.77, 43.7], [-6.51, 3.53, 43.9], [-3.43, 7.87, 42.29], [-5.58, 4.82, 41.87], [-2.25, 4.98, 40.27], [-4.4, 1.95, 40.27], [-4.4, 6.49, 40.27], [-5.47, 4.98, 38.46], [-3.32, 8.0, 38.46], [-4.4, 1.95, 36.64], [-2.25, 4.98, 36.64], [-6.54, 3.46, 36.64], [-3.32, 8.0, 34.82], [-5.47, 4.98, 34.82], [-2.25, 4.98, 33.0], [-4.4, 1.95, 33.0], [-4.4, 6.49, 33.0], [-5.47, 4.98, 31.18], [-3.32, 8.0, 31.18], [-4.46, 1.89, 29.46], [-2.2, 4.98, 29.23], [-6.52, 3.45, 29.32], [-3.2, 7.96, 27.74], [-5.42, 4.34, 26.94], [-2.25, 2.38, 24.9], [-4.84, 1.06, 26.32], [-4.03, 4.27, 24.75], [-2.01, 5.72, 25.41], [-9.66, 8.17, 45.3], [-8.89, 4.7, 43.91], [-6.71, 7.8, 43.7], [-10.8, 6.55, 43.9], [-7.72, 1.81, 42.29], [-9.88, 7.85, 41.87], [-6.54, 8.0, 40.27], [-8.69, 4.98, 40.27], [-8.69, 0.44, 40.27], [-9.77, 8.0, 38.46], [-7.62, 1.95, 38.46], [-8.69, 4.98, 36.64], [-6.54, 8.0, 36.64], [-10.84, 6.49, 36.64], [-7.62, 1.95, 34.82], [-9.77, 8.0, 34.82], [-6.54, 8.0, 33.0], [-8.69, 4.98, 33.0], [-8.69, 0.44, 33.0], [-9.77, 8.0, 31.18], [-7.62, 1.95, 31.18], [-8.59, 5.09, 29.21], [-6.55, 8.04, 29.41], [-10.88, 6.46, 29.29], [-7.84, 1.82, 27.78], [-9.94, 8.38, 27.87], [-6.91, 7.7, 25.56], [-8.71, 4.79, 25.85], [-8.85, 0.34, 25.83], [-7.42, 2.05, 24.65]], "largest_force_eV_per_A": 0.044}, "notes_on_the_results": {"warnings": ["K₃AuO's bare levels, and so the dipole, are those of its partly filled plane, and may be far from a real surface's. So may the line-up, where the crystals hardly bond.", "The joined cell has rearranged, moving an atom of K in K₃AuO by 3.2 Å, and another search could end elsewhere.", "The crystals have begun to react or mix, and the values include that. These atoms have lost at least half of their shortest bonds to their own crystal, and are bonded to the other: 1 K of K₃AuO (from O to S)."]}, "run_times": ["structure search with the learned potential PET-MAD and D3 (162 atoms): 422 s on 16 vCPUs (AMD EPYC).", "r²SCAN+rVV10 potentials and edges of a bulk crystal in our DFT code, 2 runs (4 to 5 atoms): 5 to 6 s each on 16 vCPUs (AMD EPYC).", "HSE06 band edges of a bulk crystal in our DFT code, 2 runs (4 to 5 atoms): 5 to 11 s each on 16 vCPUs (AMD EPYC).", "r²SCAN+rVV10 relaxation of a slab in our DFT code, 3 runs (72 to 162 atoms): 72 to 1,134 s each on 16 vCPUs (Intel Xeon).", "r²SCAN+rVV10 single point of a slab in our DFT code, 3 runs (72 to 162 atoms): 40 to 333 s each on 16 vCPUs (Intel Xeon)."]}